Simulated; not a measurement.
{"subject": "Diffusion of W in place of Si, with one Si vacancy, along the (112)[1-10] symmetric tilt boundary of MoSi2 (C11b)", "series": ["Vacancies, alone or with a guest, diffusing along the (112)[1-10] symmetric tilt boundary of MoSi2 (C11b), in which the moving element changes", "Diffusion of W in place of Si, with one Si vacancy, along grain boundaries of MoSi2 (C11b), in which the boundary changes"], "method": "Plane-wave PAW r²SCAN, at a cutoff of 450 eV, with no spin–orbit coupling, zero-point energy, tunnelling or entropy. The periodic cell has 168 sites and one defect, 9.1 Å from its images. Its size is fixed, as are the atoms at its second boundary, 14.1 Å away. The perfect crystal's cell has 81 sites, and meshes that are about as dense. A learned potential proposed the defect's forms and the hops between them, some of several atoms at once, within about 4.5 Å of the boundary. An optimiser of ours then relaxed on r²SCAN's forces the forms that might be lowest, and the forms and saddles of the lowest routes, aiming at 0.03 eV/Å, on 5 k-points and with a Gaussian smearing of 0.25 eV. Those runs had no spin. It passed by those of the host's hops that the potential, corrected by the case's DFT results, put about 0.3 eV or more under their route's top. Hops in which atoms pass from site to site in a ring round the cell, or that take an antisite about half its width from the rest of the defect, were left out. Each relaxed hop was traced from end to end, in steps that move no atom by more than about 1 Å, so a short one may have no points but its ends and its top. No frequencies were calculated. Each energy is a single point on 24 k-points, with a search for lower electronic states, extrapolated from a smearing of 0.15 eV. There the program solves a few k-points and interpolates to the rest, and the search's trials take a coarser mesh. The other methods are such single points on r²SCAN's deciding structures, on 24 k-points, scaled to their own volume of MoSi2: PBEsol (330 eV, lengths × 0.9978) and RPBE (330 eV, lengths × 1.0101). Lengths, charges and moments are r²SCAN's. A route is a chain of hops that carries W on without end, at least partly along the named direction, and its migration barrier is its highest point over that defect's lowest form. A guest and its vacancy or extra atom travel together, within about half the cell's width, so routes on which they part are left out. Of the host's atoms only Si was sent from site to site, so forms and routes with antisites weren't sought, though any that turned up count. They could raise or lower the barrier. Each migration barrier counts from the lowest state in its own cell, so where the boundary binds the mover it can have a higher one than the crystal and still carry more.", "known_errors": "In random cases without a gap, a second search, twice as hard and on another potential, changed the easiest direction's value by 0.03 eV on average (2% of the mean value), and by over 0.1 eV in 4 of 32, and the other direction's by 0.02 eV on average (1% of the mean value), and by over 0.1 eV in 3 of 32. In tests, mostly of metals' grain boundaries, a new search in a cell of about twice the area changed the easiest direction's value by 0.15 eV on average (8% of the mean value), and by over 0.1 eV in 7 of 12, and the other direction's by 0.13 eV on average (6% of the mean value), and by over 0.1 eV in 3 of 11. One ordered boundary or interface at 0 K isn't a real one, which is more disordered and has many routes. In MoSi2 and WSi2 a defect's energy can converge slowly with the cell's size. So a weak binding's sign may differ at a lower coverage. For Si sites at this twin the two cells' errors mostly cancel, so the perfect crystal's usual cell is kept. ", "lab_check": "Too few measurements could be compared to pass or fail our migration barriers in conducting compounds. The mean error of r²SCAN was 1.56 eV for 3 loosely measured activation energies of guests in films of TiN (205% of their size, with all of ours too high). Such measurements disagree widely, and a film may have open gaps between its grains.", "clean_boundary": {"method": "r²SCAN", "crystal": "C11b", "disorientation_deg": 60.05, "energy_J_m2": 1.623, "excess_volume_A": 0.39, "work_of_separation_J_m2": 3.45, "roomiest_hole_radius_A": 2.3, "roomiest_hole_radius_in_the_bulk_A": 1.73, "repeat_in_coincidence_cells": 1, "found_by": "A search of 1,605 trials on interatomic potentials, ranked by the learned PET-MAD, varied the grains' slide, the boundary's number of atoms and its repeat, at the crystal's composition. r²SCAN relaxed the lowest candidates, and this is the lowest of those that ended soundly, or the simplest that ties with it."}, "doubts": ["Some of these results are doubtful; see the notes after them."], "in_the_perfect_crystal": [{"defect": "W in place of Si, with one Si vacancy", "searched": {"PET-MAD": {"starts": 42, "forms": 11, "paths": 16}, "r²SCAN": {"forms": 2, "paths": 2}}, "forms": [{"form": "A", "W": {"neighbours_A": {"Mo": [2.49, 2.54, 2.78, 2.78, 3.22], "Si": [2.61, 2.61, 2.74, 2.74, 2.86, 3.01]}, "next_atom_beyond_those_A": 3.66, "Voronoi_volume_A3": 16.1, "from_the_nearest_Si_site_A": 0.65, "Bader_charge_e": 0.42}, "emptiest_Si_site_before_it_was_emptied": {"neighbours_A": {"Si": [2.58, 2.63, 2.63, 2.63, 2.63, 3.2, 3.2, 3.2, 3.2], "Mo": [2.6, 2.6, 2.6, 2.6, 2.62]}, "next_atom_beyond_those_A": 4.11, "Voronoi_volume_A3": 13.4}, "nearest_atom_to_that_site_now_A": 1.99, "W_to_that_A": 1.99, "over_the_lowest_form_eV": {"r²SCAN": 0.0}}, {"form": "B", "W": {"neighbours_A": {"Mo": [2.58, 2.58, 2.61, 2.68, 2.68], "Si": [2.62, 2.62, 2.65, 2.72, 2.72]}, "next_atom_beyond_those_A": 3.19, "Voronoi_volume_A3": 14.0, "from_the_nearest_Si_site_A": 0.11, "Bader_charge_e": 0.31}, "emptiest_Si_site_before_it_was_emptied": {"neighbours_A": {"Si": [2.58, 2.63, 2.63, 2.63, 2.63, 3.2, 3.2, 3.2, 3.2], "Mo": [2.6, 2.6, 2.6, 2.6, 2.62]}, "next_atom_beyond_those_A": 4.11, "Voronoi_volume_A3": 13.4}, "nearest_atom_to_that_site_now_A": 2.48, "W_to_that_A": 3.1, "over_the_lowest_form_eV": {"r²SCAN": 0.83}}], "main_hops": [{"hop": 1, "between_forms": ["A", "A"], "atoms_that_move_A": [["W", 1.35]], "W_at_the_top": {"neighbours_A": {"Mo": [2.47, 2.47], "Si": [2.61, 2.61, 2.61, 2.61]}, "next_atom_beyond_those_A": 3.17, "Voronoi_volume_A3": 16.7, "Bader_charge_e": 0.44}, "top_over_its_two_ends_eV": {"r²SCAN": [0.62, 0.62]}, "top_over_the_lowest_form_eV": {"r²SCAN": 0.62}}, {"hop": 2, "between_forms": ["A", "B"], "atoms_that_move_A": [["Si", 2.4]], "Si_at_the_top": {"neighbours_A": {"Mo": [2.37, 2.47, 2.72], "Si": [2.39, 2.47, 2.94], "W": [2.65]}, "next_atom_beyond_those_A": 3.11, "Voronoi_volume_A3": 16.2, "Bader_charge_e": -0.04}, "top_over_its_two_ends_eV": {"r²SCAN": [1.11, 0.29]}, "top_over_the_lowest_form_eV": {"r²SCAN": 1.11}}], "lowest_route_in_any_direction": {"hops_in_a_repeat": 10, "repeat_A": 4.53, "highest_hop": 2, "migration_barrier_eV": {"r²SCAN": 1.11, "PBEsol": 1.12, "RPBE": 1.04}}}], "at_the_boundary": [{"defect": "W in place of Si, with one Si vacancy", "searched": {"PET-MAD": {"starts": 96, "forms": 96, "paths": 438}, "r²SCAN": {"forms": 33, "paths": 22, "further_tops_looked_at": 41}}, "forms": [{"form": "A", "W": {"height_A": 0.0, "neighbours_A": {"Si": [2.69, 2.69, 2.69, 2.7], "Mo": [2.76, 2.76, 2.82, 2.82]}, "next_atom_beyond_those_A": 3.33, "Voronoi_volume_A3": 17.7, "from_the_nearest_Si_site_A": 1.23, "Bader_charge_e": 0.4}, "emptiest_Si_site_before_it_was_emptied": {"height_A": 1.13, "neighbours_A": {"Si": [2.26, 2.43, 2.61, 2.61, 2.98, 2.98], "Mo": [2.44, 2.56, 2.73, 2.73]}, "next_atom_beyond_those_A": 3.59, "Voronoi_volume_A3": 13.9}, "nearest_atom_to_that_site_now_A": 1.38, "W_to_that_A": 5.14, "host_atoms_well_off_their_sites": 2, "over_the_lowest_form_eV": {"r²SCAN": 0.0}}, {"form": "B", "W": {"height_A": 0.0, "neighbours_A": {"Mo": [2.65, 2.73, 2.78, 2.78], "Si": [2.69, 2.69, 2.71, 2.71]}, "next_atom_beyond_those_A": 3.4, "Voronoi_volume_A3": 17.8, "from_the_nearest_Si_site_A": 1.26, "Bader_charge_e": 0.32}, "emptiest_Si_site_before_it_was_emptied": {"height_A": 1.13, "neighbours_A": {"Si": [2.26, 2.43, 2.61, 2.61, 2.98, 2.98], "Mo": [2.44, 2.56, 2.73, 2.73]}, "next_atom_beyond_those_A": 3.59, "Voronoi_volume_A3": 13.9}, "nearest_atom_to_that_site_now_A": 1.58, "W_to_that_A": 4.67, "host_atoms_well_off_their_sites": 2, "over_the_lowest_form_eV": {"r²SCAN": 0.65}}, {"form": "C", "W": {"height_A": 0.02, "neighbours_A": {"Si": [2.62, 2.7, 2.7, 2.71, 2.71], "Mo": [2.68, 2.71, 2.87, 2.87]}, "next_atom_beyond_those_A": 3.37, "Voronoi_volume_A3": 17.1, "from_the_nearest_Si_site_A": 1.27, "Bader_charge_e": 0.45}, "emptiest_Si_site_before_it_was_emptied": {"height_A": 1.13, "neighbours_A": {"Si": [2.26, 2.43, 2.61, 2.61, 2.98, 2.98], "Mo": [2.44, 2.56, 2.73, 2.73]}, "next_atom_beyond_those_A": 3.59, "Voronoi_volume_A3": 13.9}, "nearest_atom_to_that_site_now_A": 1.62, "W_to_that_A": 4.05, "host_atoms_well_off_their_sites": 1, "over_the_lowest_form_eV": {"r²SCAN": 0.78}}, {"form": "D", "W": {"height_A": 1.22, "neighbours_A": {"Si": [2.38, 2.45, 2.68, 2.68, 2.89, 2.89], "Mo": [2.43, 2.58, 2.79, 2.79]}, "next_atom_beyond_those_A": 3.71, "Voronoi_volume_A3": 14.4, "from_the_nearest_Si_site_A": 0.12, "Bader_charge_e": 0.09}, "emptiest_Si_site_before_it_was_emptied": {"height_A": 1.13, "neighbours_A": {"Si": [2.26, 2.43, 2.61, 2.61, 2.98, 2.98], "Mo": [2.44, 2.56, 2.73, 2.73]}, "next_atom_beyond_those_A": 3.59, "Voronoi_volume_A3": 13.9}, "nearest_atom_to_that_site_now_A": 1.68, "W_to_that_A": 4.45, "over_the_lowest_form_eV": {"r²SCAN": 2.55}}, {"form": "E", "W": {"height_A": 1.23, "neighbours_A": {"Si": [2.41, 2.45, 2.71, 2.71, 2.88, 2.88], "Mo": [2.46, 2.6, 2.68, 2.68]}, "next_atom_beyond_those_A": 3.78, "Voronoi_volume_A3": 14.3, "from_the_nearest_Si_site_A": 0.14, "Bader_charge_e": 0.12}, "emptiest_Si_site_before_it_was_emptied": {"height_A": 1.13, "neighbours_A": {"Si": [2.26, 2.43, 2.61, 2.61, 2.98, 2.98], "Mo": [2.44, 2.56, 2.73, 2.73]}, "next_atom_beyond_those_A": 3.59, "Voronoi_volume_A3": 13.9}, "nearest_atom_to_that_site_now_A": 1.79, "W_to_that_A": 5.11, "over_the_lowest_form_eV": {"r²SCAN": 2.57}}, {"form": "F", "W": {"height_A": 0.5, "neighbours_A": {"Si": [2.44], "Mo": [2.47, 2.58, 2.59]}, "next_atom_beyond_those_A": 2.89, "Voronoi_volume_A3": 16.6, "from_the_nearest_Si_site_A": 0.72, "Bader_charge_e": 0.22}, "emptiest_Si_site_before_it_was_emptied": {"height_A": 1.13, "neighbours_A": {"Si": [2.26, 2.43, 2.61, 2.61, 2.98, 2.98], "Mo": [2.44, 2.56, 2.73, 2.73]}, "next_atom_beyond_those_A": 3.59, "Voronoi_volume_A3": 13.9}, "nearest_atom_to_that_site_now_A": 1.67, "W_to_that_A": 1.67, "host_atoms_well_off_their_sites": 2, "over_the_lowest_form_eV": {"r²SCAN": 2.92}}], "main_hops": [{"hop": 1, "between_forms": ["E", "one that isn't listed"], "atoms_that_move_A": [["Si", 1.53], ["W", 1.44], ["Si", 1.42]], "W_at_the_top": {"height_A": 1.25, "neighbours_A": {"Si": [2.44, 2.47, 2.48, 2.57], "Mo": [2.54, 2.57, 2.61]}, "next_atom_beyond_those_A": 3.03, "Voronoi_volume_A3": 14.9, "Bader_charge_e": 0.05}, "top_over_the_lowest_form_eV": {"r²SCAN": 2.79}}, {"hop": 2, "between_forms": ["B", "E"], "atoms_that_move_A": [["Si", 2.42], ["Si", 2.24], ["W", 1.4], ["Si", 1.19]], "W_at_the_top": {"height_A": 0.88, "neighbours_A": {"Si": [2.45, 2.63, 2.66, 2.75, 3.03], "Mo": [2.51, 2.55, 2.69, 2.71]}, "next_atom_beyond_those_A": 3.16, "Voronoi_volume_A3": 15.5, "Bader_charge_e": 0.25}, "top_over_its_two_ends_eV": {"r²SCAN": [2.15, 0.23]}, "top_over_the_lowest_form_eV": {"r²SCAN": 2.8}}, {"hop": 3, "between_forms": ["F", "C"], "atoms_that_move_A": [["W", 3.57], ["Si", 2.18], ["Si", 2.12]], "W_at_the_top": {"height_A": 0.01, "neighbours_A": {"Mo": [2.43, 2.43, 2.52, 2.53], "Si": [2.54]}, "next_atom_beyond_those_A": 3.21, "Voronoi_volume_A3": 16.7, "Bader_charge_e": 0.23}, "top_over_its_two_ends_eV": {"r²SCAN": [0.6, 2.74]}, "top_over_the_lowest_form_eV": {"r²SCAN": 3.52}}, {"hop": 4, "between_forms": ["F", "D"], "atoms_that_move_A": [["Si", 2.27]], "Si_at_the_top": {"height_A": 0.44, "neighbours_A": {"Si": [2.31, 2.64, 2.83], "W": [2.35], "Mo": [2.42, 2.66]}, "next_atom_beyond_those_A": 2.99, "Voronoi_volume_A3": 15.8, "Bader_charge_e": -0.1}, "top_over_its_two_ends_eV": {"r²SCAN": [0.73, 1.1]}, "top_over_the_lowest_form_eV": {"r²SCAN": 3.65}}], "lowest_route_along_[1-10]": {"hops_in_a_repeat": 11, "repeat_A": {"[1-10]": 4.53, "[11-1]": 0.0}, "highest_hop": 2, "migration_barrier_eV": {"r²SCAN": 2.8, "PBEsol": 2.89, "RPBE": 2.65}}, "lowest_route_along_[11-1]": {"hops_in_a_repeat": 11, "repeat_A": {"[1-10]": 0.0, "[11-1]": 4.52}, "highest_hop": 4, "migration_barrier_eV": {"r²SCAN": 3.65, "PBEsol": 3.78, "RPBE": 3.45}}}], "result": {"in the perfect crystal": {"migration_barrier_eV": {"r²SCAN": 1.11, "PBEsol": 1.12, "RPBE": 1.04}}, "along [1-10]": {"migration_barrier_eV": {"r²SCAN": 2.8, "PBEsol": 2.89, "RPBE": 2.65}}, "along [11-1]": {"migration_barrier_eV": {"r²SCAN": 3.65, "PBEsol": 3.78, "RPBE": 3.45}}, "segregation_energy_eV_negative_if_bound": {"r²SCAN": -2.81, "PBEsol": -3.02, "RPBE": -2.67}, "easiest_top_over_the_lowest_state_in_the_perfect_crystal_eV": {"r²SCAN": -0.01, "PBEsol": -0.13, "RPBE": -0.02}, "easiest_direction_less_the_perfect_crystal_eV": {"r²SCAN": 1.69, "PBEsol": 1.77, "RPBE": 1.62}, "agreement": "The methods agree on the sign. In r²SCAN, PBEsol and RPBE the migration barrier is higher along the boundary. They span 0.15 eV, or 8% of the largest.", "with_the_segregation_energy_counted": {"about": "That difference plus the segregation energy is the change in the activation energy of the flux that this defect carries, while it's dilute and in equilibrium with the perfect crystal. A strongly bound one soon fills its sites, and then gains less. Another defect may carry more.", "easiest_direction_less_the_perfect_crystal_eV": {"r²SCAN": -1.12, "PBEsol": -1.25, "RPBE": -1.05}, "agreement": "The methods agree on the sign. In r²SCAN, PBEsol and RPBE that flux has a lower activation energy along the boundary. They span 0.20 eV, or 16% of the largest."}, "log10_rates": {"about": "The common logarithm of (kT/h) exp(−E/kT), per second, with that migration barrier as E. The prefactor is assumed, and entropies and correlation are left out, so it may be off by a few powers of ten. It's for a defect that is already there.", "at_100_C": {"easiest direction": {"r²SCAN": -24.9, "PBEsol": -26.1, "RPBE": -22.9, "spread": 3.2}, "perfect crystal": {"r²SCAN": -2.1, "PBEsol": -2.2, "RPBE": -1.2, "spread": 1.0}}, "at_400_C": {"easiest direction": {"r²SCAN": -7.8, "PBEsol": -8.5, "RPBE": -6.7, "spread": 1.8}, "perfect crystal": {"r²SCAN": 4.8, "PBEsol": 4.8, "RPBE": 5.4, "spread": 0.6}}}}, "structures": {"of": "W in place of Si, with one Si vacancy, at the boundary, relaxed in r²SCAN", "cell_A": [[9.056, 0.0, 0.0], [4.528, 9.0347, 0.0], [0.0, 0.0, 28.2001]], "boundary_at_z_A": 14.1, "symbols": "Mo Mo Mo Mo Si Si Si Si Si Si Si Si Si Si Si Si Si Si Si Si Mo Mo Mo Mo Mo Mo Mo Mo Mo Mo Mo Mo Mo Mo Mo Mo Mo Mo Mo Mo Mo Mo Mo Mo Mo Mo Mo Mo Mo Mo Mo Mo Mo Mo Mo Mo Mo Mo Mo Mo Mo Mo Mo Mo Mo Mo Mo Mo Mo Mo Mo Mo Si Si Si Si Si Si Si Si Si Si Si Si Si Si Si Si Si Si Si Si Si Si Si Si Si Si Si Si Si Si Si Si Si Si Si Si Si Si Si Si Si Si Si Si Si Si Si Si Si Si Si Si Si Si Si Si Si Si Si Si Si Si Si Si Si Si Si Si Si Si Si Si Si Si Si Si Si Si Si Si Si Si Si Si Si Si Si Si Si Si Si Si Si Si W", "lowest_form_A": [[1.13, 0.52, 0.0], [5.66, 0.52, 0.0], [5.66, 5.03, 0.0], [10.19, 5.03, 0.0], [3.4, 4.01, 1.13], [1.13, 2.73, 1.34], [1.13, 2.73, 26.86], [3.4, 4.01, 27.07], [7.92, 4.01, 1.13], [5.66, 2.73, 1.34], [5.66, 2.73, 26.86], [7.92, 4.01, 27.07], [7.92, 8.53, 1.13], [5.66, 7.25, 1.34], [5.66, 7.25, 26.86], [7.92, 8.53, 27.07], [12.45, 8.53, 1.13], [10.19, 7.25, 1.34], [10.19, 7.25, 26.86], [12.45, 8.53, 27.07], [3.4, 1.69, 2.21], [1.13, 2.82, 4.1], [3.4, 3.95, 6.11], [1.13, 0.56, 8.04], [3.4, 1.69, 10.02], [1.13, 2.79, 11.93], [3.22, 3.88, 14.1], [1.13, 2.79, 16.27], [3.4, 1.69, 18.18], [1.13, 0.56, 20.16], [3.4, 3.95, 22.09], [1.13, 2.82, 24.1], [3.4, 1.69, 25.99], [7.92, 1.69, 2.21], [5.66, 2.82, 4.1], [7.92, 3.95, 6.11], [5.66, 0.56, 8.03], [7.92, 1.69, 10.02], [5.66, 2.78, 11.95], [8.1, 3.88, 14.1], [5.66, 2.78, 16.25], [7.92, 1.69, 18.18], [5.66, 0.56, 20.17], [7.92, 3.95, 22.09], [5.66, 2.82, 24.1], [7.92, 1.69, 25.99], [7.92, 6.21, 2.21], [5.66, 7.34, 4.11], [7.92, 8.47, 6.1], [5.66, 5.08, 8.06], [7.92, 6.21, 10.03], [5.66, 7.41, 11.9], [7.93, 8.47, 14.1], [5.66, 7.41, 16.3], [7.92, 6.21, 18.17], [5.66, 5.08, 20.14], [7.92, 8.47, 22.1], [5.66, 7.34, 24.1], [7.92, 6.21, 25.99], [12.45, 6.21, 2.21], [10.19, 7.34, 4.1], [12.45, 8.47, 6.1], [10.19, 5.08, 8.03], [12.45, 6.21, 10.03], [10.19, 7.31, 11.9], [12.44, 8.47, 14.1], [10.19, 7.31, 16.3], [12.45, 6.21, 18.17], [10.19, 5.08, 20.17], [12.45, 8.47, 22.1], [10.19, 7.34, 24.1], [12.45, 6.21, 25.99], [1.13, 0.56, 2.76], [3.4, 3.96, 3.57], [3.4, 1.7, 4.76], [1.13, 0.55, 5.44], [1.13, 2.83, 6.73], [3.4, 1.68, 7.42], [3.4, 3.96, 8.73], [1.13, 2.79, 9.37], [1.13, 0.58, 10.72], [10.19, 5.0, 12.96], [3.33, 1.67, 12.7], [3.33, 1.67, 15.5], [5.66, 4.22, 14.1], [3.43, 3.95, 16.79], [1.13, 0.58, 17.48], [1.13, 2.79, 18.83], [3.4, 3.96, 19.47], [3.4, 1.68, 20.78], [1.13, 2.83, 21.47], [1.13, 0.55, 22.76], [3.4, 1.7, 23.44], [3.4, 3.96, 24.63], [1.13, 0.56, 25.44], [5.66, 0.56, 2.76], [7.92, 3.96, 3.57], [7.92, 1.7, 4.76], [5.66, 0.55, 5.43], [5.66, 2.83, 6.73], [7.92, 1.68, 7.42], [7.92, 3.96, 8.73], [5.66, 2.84, 9.41], [5.66, 0.57, 10.57], [7.89, 3.95, 11.41], [7.99, 1.67, 12.7], [5.66, 0.46, 12.97], [5.66, 0.46, 15.23], [7.99, 1.67, 15.5], [7.89, 3.95, 16.79], [5.66, 0.57, 17.63], [5.66, 2.84, 18.79], [7.92, 3.96, 19.47], [7.92, 1.68, 20.78], [5.66, 2.83, 21.47], [5.66, 0.55, 22.77], [7.92, 1.7, 23.44], [7.92, 3.96, 24.63], [5.66, 0.56, 25.44], [5.66, 5.08, 2.76], [7.92, 8.47, 3.57], [7.92, 6.22, 4.76], [5.66, 5.07, 5.45], [5.66, 7.34, 6.73], [7.92, 6.2, 7.42], [7.92, 8.48, 8.73], [5.66, 7.32, 9.36], [5.66, 5.13, 10.78], [7.92, 8.47, 11.38], [7.94, 6.23, 12.73], [3.43, 3.95, 11.41], [5.66, 6.7, 14.1], [7.94, 6.23, 15.47], [7.92, 8.47, 16.82], [5.66, 5.13, 17.42], [5.66, 7.31, 18.84], [7.92, 8.48, 19.47], [7.92, 6.2, 20.78], [5.66, 7.34, 21.47], [5.66, 5.07, 22.75], [7.92, 6.22, 23.44], [7.92, 8.47, 24.63], [5.66, 5.08, 25.44], [10.19, 5.08, 2.76], [12.45, 8.47, 3.57], [12.45, 6.22, 4.76], [10.19, 5.07, 5.43], [10.19, 7.35, 6.72], [12.45, 6.2, 7.42], [12.46, 8.48, 8.73], [10.19, 7.33, 9.38], [10.19, 5.05, 10.55], [12.46, 8.47, 11.38], [12.44, 6.23, 12.73], [10.19, 5.0, 15.24], [12.44, 6.23, 15.47], [12.46, 8.47, 16.82], [10.19, 5.05, 17.65], [10.19, 7.33, 18.82], [12.46, 8.48, 19.47], [12.45, 6.2, 20.78], [10.19, 7.35, 21.48], [10.19, 5.07, 22.77], [12.45, 6.22, 23.44], [12.45, 8.47, 24.63], [10.19, 5.08, 25.44], [1.13, 1.0, 14.1]], "top_of_the_easiest_route_A": [[1.13, 0.52, 0.0], [5.66, 0.52, 0.0], [5.66, 5.03, 0.0], [10.19, 5.03, 0.0], [3.4, 4.01, 1.13], [1.13, 2.73, 1.34], [1.13, 2.73, 26.86], [3.4, 4.01, 27.07], [7.92, 4.01, 1.13], [5.66, 2.73, 1.34], [5.66, 2.73, 26.86], [7.92, 4.01, 27.07], [7.92, 8.53, 1.13], [5.66, 7.25, 1.34], [5.66, 7.25, 26.86], [7.92, 8.53, 27.07], [12.45, 8.53, 1.13], [10.19, 7.25, 1.34], [10.19, 7.25, 26.86], [12.45, 8.53, 27.07], [3.39, 1.69, 2.21], [1.13, 2.81, 4.1], [3.39, 3.94, 6.1], [1.13, 0.55, 8.03], [3.39, 1.67, 10.02], [1.12, 2.77, 11.9], [3.45, 3.95, 14.1], [1.12, 2.84, 16.3], [3.4, 1.7, 18.16], [1.14, 0.57, 20.19], [3.4, 3.96, 22.1], [1.13, 2.83, 24.1], [3.4, 1.7, 26.0], [7.92, 1.69, 2.21], [5.66, 2.81, 4.1], [7.92, 3.94, 6.1], [5.65, 0.54, 8.04], [7.91, 1.67, 10.01], [5.65, 2.78, 11.94], [7.92, 3.97, 14.09], [5.71, 2.92, 16.33], [7.93, 1.71, 18.19], [5.66, 0.57, 20.14], [7.93, 3.96, 22.1], [5.66, 2.83, 24.1], [7.92, 1.7, 26.0], [7.92, 6.21, 2.21], [5.66, 7.33, 4.1], [7.92, 8.46, 6.1], [5.65, 5.06, 8.02], [7.91, 6.2, 10.02], [5.66, 7.29, 11.94], [7.92, 8.44, 14.04], [5.68, 7.36, 16.26], [7.93, 6.23, 18.19], [5.66, 5.09, 20.18], [7.93, 8.48, 22.1], [5.66, 7.34, 24.1], [7.92, 6.21, 26.0], [12.45, 6.21, 2.21], [10.18, 7.33, 4.1], [12.45, 8.46, 6.1], [10.18, 5.07, 8.03], [12.46, 6.2, 10.03], [10.18, 7.31, 11.93], [12.43, 8.44, 14.06], [10.2, 7.29, 16.28], [12.47, 6.22, 18.18], [10.19, 5.1, 20.17], [12.45, 8.48, 22.1], [10.19, 7.34, 24.1], [12.45, 6.21, 26.0], [1.13, 0.56, 2.75], [3.39, 3.95, 3.56], [3.39, 1.69, 4.75], [1.13, 0.54, 5.43], [1.13, 2.82, 6.72], [3.4, 1.67, 7.41], [3.39, 3.94, 8.71], [1.12, 2.79, 9.36], [1.13, 0.55, 10.6], [3.38, 3.93, 11.37], [1.77, 0.62, 15.55], [3.95, 1.66, 15.26], [3.4, 3.94, 16.81], [1.03, 0.55, 17.71], [1.14, 2.84, 18.82], [3.4, 3.98, 19.48], [3.4, 1.7, 20.77], [1.14, 2.84, 21.48], [1.13, 0.56, 22.78], [3.4, 1.71, 23.44], [3.4, 3.96, 24.64], [1.13, 0.56, 25.44], [5.66, 0.55, 2.76], [7.92, 3.95, 3.56], [7.92, 1.69, 4.76], [5.66, 0.54, 5.44], [5.66, 2.82, 6.72], [7.91, 1.67, 7.42], [7.92, 3.94, 8.71], [5.66, 2.77, 9.38], [5.65, 0.54, 10.69], [7.92, 3.92, 11.37], [7.82, 1.74, 12.81], [3.41, 1.72, 12.72], [5.67, 0.41, 13.41], [7.88, 1.71, 15.45], [7.96, 3.97, 16.83], [5.69, 0.61, 17.43], [5.65, 2.82, 18.83], [7.93, 3.97, 19.5], [7.92, 1.69, 20.79], [5.66, 2.84, 21.48], [5.66, 0.56, 22.76], [7.92, 1.71, 23.45], [7.93, 3.96, 24.64], [5.66, 0.56, 25.44], [5.66, 5.07, 2.75], [7.92, 8.47, 3.56], [7.92, 6.21, 4.75], [5.66, 5.06, 5.42], [5.66, 7.34, 6.72], [7.92, 6.19, 7.41], [7.92, 8.46, 8.71], [5.65, 7.32, 9.36], [5.66, 5.04, 10.56], [7.93, 8.46, 11.39], [7.94, 6.23, 12.74], [5.67, 4.96, 12.98], [5.69, 5.06, 15.23], [7.96, 6.28, 15.43], [8.04, 8.43, 16.85], [5.67, 5.1, 17.64], [5.67, 7.33, 18.83], [7.93, 8.5, 19.48], [7.93, 6.22, 20.79], [5.66, 7.36, 21.48], [5.66, 5.08, 22.78], [7.93, 6.23, 23.44], [7.93, 8.48, 24.64], [5.66, 5.08, 25.44], [10.19, 5.07, 2.76], [12.45, 8.47, 3.56], [12.45, 6.21, 4.75], [10.18, 5.06, 5.43], [10.18, 7.34, 6.72], [12.45, 6.19, 7.41], [12.45, 8.47, 8.72], [10.18, 7.33, 9.39], [10.18, 5.07, 10.57], [12.42, 8.47, 11.39], [12.42, 6.23, 12.75], [10.19, 4.97, 12.98], [10.22, 5.0, 15.22], [12.47, 6.28, 15.45], [12.42, 8.5, 16.71], [10.2, 5.12, 17.62], [10.2, 7.36, 18.8], [12.44, 8.49, 19.46], [12.46, 6.22, 20.78], [10.19, 7.36, 21.47], [10.19, 5.08, 22.77], [12.45, 6.22, 23.44], [12.45, 8.48, 24.64], [10.19, 5.08, 25.44], [1.03, 0.42, 13.22]]}, "notes_on_the_results": {"doubts": ["For W in place of Si, with one Si vacancy, at the boundary: its highest hop along [1-10] moves 4 atoms at once, by 7.2 Å in all, in a cell only 9.1 Å wide, so its barrier may depend on that width."]}, "run_times": ["search for forms and paths on the learned potential PET-MAD, 3 runs (167 atoms): 42 to 3,779 s each on 16 vCPUs (AMD EPYC, AMD EPYC 9755).", "r²SCAN relaxations of forms, paths and saddles in the DFT code, 27 runs (167 atoms): 11 to 224 s each on one H100.", "force constants on the learned potential PET-MAD, from which DFT's optimiser starts, 20 runs (167 atoms): 45 to 286 s each on 8 vCPUs (AMD EPYC, AMD EPYC 9755, Intel Xeon).", "search for forms and paths on the learned potential PET-MAD, 28 runs (80 to 167 atoms): 2 to 1,913 s each on 8 vCPUs (AMD EPYC, AMD EPYC 9755, Intel Xeon).", "r²SCAN single point, with a search for lower electronic states, in the DFT code, 10 runs (167 atoms): 39 to 59 s each on one H100.", "PBEsol stresses of the perfect crystal, for its lattice, in the DFT code (3 atoms): 20 s on 16 vCPUs (AMD EPYC).", "PBEsol single point, with a search for lower electronic states, in the DFT code, 5 runs (167 to 168 atoms): 20 to 29 s each on one H100.", "RPBE stresses of the perfect crystal, for its lattice, in the DFT code (3 atoms): 19 s on 16 vCPUs (AMD EPYC).", "RPBE single point, with a search for lower electronic states, in the DFT code, 5 runs (167 to 168 atoms): 22 to 32 s each on one H100.", "r²SCAN single point, with a search for lower electronic states, in the DFT code (168 atoms): 41 s on one H200.", "r²SCAN relaxations of forms, paths and saddles in the DFT code, 3 runs (80 atoms): 212 to 343 s each on 8 vCPUs (AMD EPYC 9755).", "r²SCAN single point, with a search for lower electronic states, in the DFT code, 5 runs (80 to 81 atoms): 231 to 502 s each on 8 vCPUs (AMD EPYC, AMD EPYC 9755).", "PBEsol single point, with a search for lower electronic states, in the DFT code, 3 runs (80 to 81 atoms): 131 to 155 s each on 8 vCPUs (AMD EPYC, AMD EPYC 9755).", "RPBE single point, with a search for lower electronic states, in the DFT code, 3 runs (80 to 81 atoms): 117 to 162 s each on 8 vCPUs (AMD EPYC, AMD EPYC 9755)."]}